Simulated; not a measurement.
{"title": "A molecule breaks one of a surface atom's bonds (the etchant: HCl; the proton's relay: none; the surface: β-Si₃N₄(0001) with 6.0 NH₂ and 6.0 NH per nm²; the site: 1; the bond: to *NH (a back bond); the atom's end groups: (CF₃); the atom's bonds to the solid: 3)", "sort": "a molecule breaks one of a surface atom's bonds", "series": [{"series": "A molecule breaks one of a surface atom's bonds (the proton's relay: none; the surface: β-Si₃N₄(0001) with 6.0 NH₂ and 6.0 NH per nm²; the site: 1; the bond: to *NH (a back bond); the atom's end groups: (CF₃); the atom's bonds to the solid: 3)", "what_changes": "the etchant", "here": "HCl"}, {"series": "A molecule breaks one of a surface atom's bonds (the etchant: HCl; the proton's relay: none; the surface: β-Si₃N₄(0001) with 6.0 NH₂ and 6.0 NH per nm²; the site: 1; the bond: to *NH (a back bond); the atom's bonds to the solid: 3)", "what_changes": "the atom's end groups", "here": "(CF₃)"}, {"series": "A molecule breaks one of a surface atom's bonds (the etchant: HCl; the proton's relay: none; the atom's end groups: (CF₃); the atom's bonds to the solid: 3; the kind of bond: one to the solid)", "what_changes": "the surface and its site", "here": "β-Si₃N₄(0001) with 6.0 NH₂ and 6.0 NH per nm²; site 1; (*N)₂(*NH)Si(CF₃); bond to *NH (a back bond)"}], "method": "The structures were to be converged with r²SCAN+rVV10 on a slab, in VASP 6.6.1, after any search for them with a learned potential.", "no_result": "The search with the potential found no path. Nor did the potential find a product that holds together.", "run_times": ["relaxations with the learned potential PET-MAD and D3(BJ) (160 atoms): 101 s on 8 vCPUs (AMD EPYC).", "r²SCAN+rVV10 relaxation in VASP, with the learned potential PET-MAD choosing the steps (160 atoms): 611 s on 16 vCPUs (AMD EPYC).", "r²SCAN+rVV10 single point in VASP, after a rough start in RPBE, 2 runs (160 atoms): 279 to 504 s each on 32 vCPUs (AMD EPYC, Intel Xeon).", "search for the lowest product with the learned potential PET-MAD and D3(BJ), 2 runs (162 atoms): 777 to 809 s each on 16 vCPUs (AMD EPYC).", "search for the step's paths with the learned potential PET-MAD and D3(BJ) (162 atoms): 15,829 s on 16 vCPUs (AMD EPYC).", "starts for a second search with the learned potential PET-MAD and D3(BJ) (162 atoms): 501 s on 8 vCPUs (AMD EPYC).", "searches for saddles and their ends with a learned potential, and not DFT (162 atoms): 142 s on one shared H100.", "r²SCAN+rVV10 relaxation in VASP, with the learned potential PET-MAD choosing the steps (160 atoms): 539 s on 32 vCPUs (AMD EPYC).", "r²SCAN+rVV10 relaxation of a molecule in VASP, with the learned potential PET-MAD choosing the steps (2 atoms): 57 s on 8 vCPUs (AMD EPYC).", "r²SCAN+rVV10 single point of a molecule in VASP, after a rough start in RPBE (2 atoms): 91 s on 8 vCPUs (AMD EPYC)."]}